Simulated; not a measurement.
{"formula": "Na2USiO6", "space_group": "P4_2/m", "property": "effective masses", "method": {"name": "r²SCAN without spin–orbit coupling or phonons, as the bare bands' conductivity masses, averaged over each edge's carriers at 300 K", "program": "The DFT code and BoltzTraP2 26.3.1"}, "notes": ["A carrier's mass is the harmonic mean over directions.", "The distance to the next band is the least at one k-point, among the states within 0.1 eV of the edge.", "A density-of-states mass gives the effective density of states at 300 K, and can lie under the conductivity mass where a band isn't parabolic.", "Values are capped at 50 mₑ. A heavier mass is only rough, and the interpolation's noise can make it far too light.", "In reality an actinide's 5f bands are much changed by spin–orbit coupling and by correlation, which are left out, so the figures for any edge that is made of them are only a rough guide.", "Coordinates of k are in the reciprocal axes of the conventional cell.", "The remaining notes are on the crystal's structure and ground state.", "Where empty 5f levels set the gap, that in r²SCAN can be far narrower than a hybrid functional's, and we haven't tested it against measurement.", "With spin–orbit coupling a gap in r²SCAN is usually too narrow, so it needn't be nearer the real one than the gap without."], "caution": "Some of these results are doubtful; see the notes after them.", "structure": {"cell": {"a": 5.335, "c": 9.427}, "sites": [["Na", "2c", 0, 0.5, 0], ["Na", "2e", 0, 0, 0.25], ["U", "2d", 0, 0.5, 0.5], ["Si", "2f", 0.5, 0.5, 0.25], ["O", "4j", 0.1927, 0.1516, 0], ["O", "8k", 0.2828, 0.3546, 0.3424]], "relaxed_in": "r²SCAN", "starting_structure": "a guess, made by putting other elements into another crystal's structure, and relaxing or resizing it with learned potentials"}, "values": {"electron_mass_mₑ": "over 50", "electron_masses_by_direction_mₑ": {"in the ab plane": "over 50", "along c": "over 50"}, "electron_density_of_states_mass_mₑ": 33, "effective_density_of_conduction_states_at_300_K_per_cm3": 4.8e+21, "conduction_bottom_at": "M", "distance_to_the_next_conduction_band_eV": 0.0, "hole_mass_mₑ": 2.9, "hole_masses_by_direction_mₑ": {"in the ab plane": 4.5, "along c": 1.7}, "hole_density_of_states_mass_mₑ": 7.1, "effective_density_of_valence_states_at_300_K_per_cm3": 4.7e+20, "valence_top_at": "near k = (0.15, 0.06, 0.5)", "distance_to_the_next_valence_band_eV": 0.0}, "ground_state": {"method": "r²SCAN", "program": "dft", "energy_above_hull_meV_per_atom": 0, "magnetic_order": "none"}, "notes_on_the_results": {"notes": ["Electrons, whose edge lies at M: 180 mₑ in the ab plane and 190 along c, with a harmonic mean of 180. Their density-of-states mass, with all bands and valleys, is 33.0 mₑ. At the edge's own wavevector, the next band lies 0.04 eV higher. Among the states within 0.1 eV of the edge, that vertical distance falls to zero."], "on_the_method": {"known_error": "We have no test on bands as narrow as its electrons', whose masses depend strongly on the functional, and whose real carriers often hop as small polarons."}}, "run_times": {"this_property": ["r²SCAN single point with band energies, 5 runs (20 atoms, 36 k-points): from 5 s (bands at 36 k-points) to 31 s (bands at 320 k-points) on 16 vCPUs (Intel Xeon), summing to 94 s.", "r²SCAN single point with band energies (20 atoms, 36 k-points, bands at 1 k-point): 14 s on 4 vCPUs (Intel Xeon).", "BoltzTraP2, band interpolation and Boltzmann transport (20 atoms, 9 bands, 479 irreducible k-points): 5 s on 4 vCPUs (AMD EPYC).", "Together these used 26 vCPU-minutes."]}}